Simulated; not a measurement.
{"formula": "Cs2TlNbS4", "space_group": "C2/m", "property": "band gap", "method": {"name": "HSE06, without phonons or spin–orbit coupling, but for the values that name the coupling", "program": "dft", "known_error": "In our tests on 150 semiconductors to which it gave 1 to 4 eV, HSE06 missed the measured gap by 0.3 eV on average, and was up to about 1 eV too narrow in ionic ones."}, "notes": ["HSE06's band edges were sought on its k-mesh, at points where the ground state's bands lie at or near their edges, and where its own levels pointed to a narrower gap. So a place that symmetry doesn't fix is usually taken from those bands, and is only rough.", "The change that spin–orbit coupling makes to the gap is from HSE06 made self-consistent with it.", "Coordinates of k are in the reciprocal axes of the conventional cell."], "values": {"band_gap_eV": 3.11, "gap_type": "indirect", "valence_top_at": "zone-boundary point k = (0.5, 0.5, 0)", "conduction_bottom_at": "zone-boundary point k = (0, 1, 0.5)", "least_direct_gap_eV": 3.19, "least_direct_gap_at": "near k = (0, 0.67, 0)", "band_gap_with_spin_orbit_eV": 3.06, "least_direct_gap_with_spin_orbit_eV": 3.16}, "structure": {"cell": {"a": 9.974, "b": 10.912, "c": 9.968, "beta": 99.66}, "sites": [["Cs", "4g", 0, 0.224, 0], ["Cs", "4i", 0.3455, 0, 0.3507], ["Tl", "4h", 0, 0.1875, 0.5], ["Nb", "4i", 0.2305, 0, 0.775], ["S", "4i", 0.0028, 0, 0.2824], ["S", "4i", 0.2894, 0, 0.0038], ["S", "8j", 0.1949, 0.329, 0.3199]], "relaxed_in": "r²SCAN+rVV10", "starting_structure": "a guess, made by putting other elements into another crystal's structure, and relaxing or resizing it with learned potentials"}, "ground_state": {"method": "r²SCAN+rVV10", "program": "dft", "energy_above_hull_meV_per_atom": 0, "band_gap_eV": 2.56, "band_gap_with_spin_orbit_eV": 2.52, "magnetic_order": "none"}, "notes_on_the_results": {"notes": ["The remaining notes are on the crystal's structure and ground state.", "The crystal's relaxation began in space group P-1 with 16 atoms in the primitive cell, and ended within 0.03 Å of the higher symmetry of space group C2/m."]}, "run_times": {"this_property": ["HSE06 single point with band energies (16 atoms, 18 k-points, bands at 8 k-points): 29 s on 32 vCPUs (Intel Xeon).", "HSE06 single point with band energies (16 atoms, 8 k-points, bands at 2 k-points): 12 s on 16 vCPUs (AMD EPYC).", "HSE06+SOC single point with band energies (16 atoms, 8 k-points, bands at 2 k-points): 92 s on 32 vCPUs (Intel Xeon).", "Together these used 68 vCPU-minutes."]}}